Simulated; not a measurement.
{"title": "Ordered monolayers of R–SH (R = ethyl) on bare Ag(111)", "method": "Plane-wave PAW DFT in VASP 6.6.1, at 0 K with no vibrations. rev-vdW-DF2 relaxed the structures, and r²SCAN+rVV10, optB88-vdW and BEEF-vdW are single points on those. The three vdW-DFs use VASP's recommended PAW datasets at 500 eV, and r²SCAN+rVV10 harder ones at 600 eV. The single points have real-space projectors, a dipole correction and on a metal a finer mesh of k-points than the relaxations. Smearing is Gaussian, of 0.15 eV on a metal and otherwise 0.03, and energies are extrapolated to none. At each density, rigid molecules with extended chains were packed from random starts, the learned potential PET-MAD-S with D3 relaxed and varied the best of those, and DFT relaxed the lowest few. The free molecule is the lowest of up to four conformers, with its chain extended.", "known_errors": "This kind of calculation missed our marks against measured monolayers, each of which was compared at its measured density, or else at the one with the lowest energy per molecule. For 33 layers the change of work function was off by 0.5 to 0.6 eV (69 to 87%, by the functional), mostly too negative, which is about as poor as guessing one value. Only 8 of those were measured from a clean face, and there rev-vdW-DF2 was off by 0.4 eV (56%). The tilts of 22 were off by 23° (109%), mostly too large. The thicknesses of 13 were off by 18%, and the densities of 18 by 19%, both mostly too small. The energies are unchecked. A second, harder search of 55 random layers found a packing over 0.1 eV lower for 3 of them, by up to 0.3 eV (16%). It moved their changes of work function, which depend strongly on the packing, by about 0.14 eV (12%) on average, and by up to 1.6 eV. Finer k-points moved 16 layers' energies by at most 0.02 eV (0.3% on average). The layer is a perfect crystal with at most three molecules in its cell, on a flat face. So small a cell can space the heads unevenly, which overstates a layer's crowding. A real layer has disordered chains, domains and pinholes, and may rebuild the face, as thiolates do on Cu, Ag and Au by binding adatoms. The search started from the stated form of the head, with acidic protons free to move, so another form may be lower. No barrier to forming the layer, or to its falling apart, was calculated. The energies leave out the entropy that a gas loses on binding, and any solvent, so they don't by themselves say which density forms. ", "face": {"name": "bare Ag(111)", "made": "The slab was cut from the bulk crystal, with 4 atomic layers. The lowest 2 are held at the bulk's places. It keeps the lattice constants of r²SCAN+rVV10, and was relaxed again in each layer's own cell."}, "molecule": {"formula": "C₂H₆S", "smiles": "SCC", "R": "ethyl"}, "equation": "R–SH → RS* + ½ H₂", "notation": "* marks what is on the face, and a negative energy is downhill from the clean face and the gas. A tilt is from the face's normal, and the thickness runs from the clean face's highest atom to each molecule's highest, both other than H, and is averaged over the cell's molecules. The change of work function is that of the vacuum level over the face, against that under the slab.", "layers": [{"molecules_per_nm²": 5.56, "area_per_molecule_Å²": 18.0, "molecules_in_the_cell": 2, "k_points": "6×9", "energy_of_the_equation_per_molecule_eV": {"rev-vdW-DF2": -0.73, "r²SCAN+rVV10": -0.87, "optB88-vdW": -0.8, "BEEF-vdW": -0.3}, "energy_per_area_in_rev-vdW-DF2_eV_per_nm²": -4.0, "change_of_work_function_eV": {"rev-vdW-DF2": -0.62, "r²SCAN+rVV10": -0.5, "optB88-vdW": -0.58, "BEEF-vdW": -0.36}, "work_function_of_the_clean_slab_eV": {"rev-vdW-DF2": 4.77, "r²SCAN+rVV10": 4.53, "optB88-vdW": 4.79, "BEEF-vdW": 4.65}, "thickness_Å": 4.4, "each_molecule's_bonds_to_the_face_Å": ["S–Ag 2.52, S–Ag 2.54, S–Ag 3.02", "S–Ag 2.51, S–Ag 2.54"], "packings_relaxed_with_the_potential": 59, "DFT's_other_packings_above_it_eV_per_molecule": [0.0, 0.0]}, {"molecules_per_nm²": 4.63, "area_per_molecule_Å²": 21.6, "molecules_in_the_cell": 1, "k_points": "10×10", "energy_of_the_equation_per_molecule_eV": {"rev-vdW-DF2": -0.82, "r²SCAN+rVV10": -0.96, "optB88-vdW": -0.89, "BEEF-vdW": -0.44}, "energy_per_area_in_rev-vdW-DF2_eV_per_nm²": -3.8, "change_of_work_function_eV": {"rev-vdW-DF2": -0.69, "r²SCAN+rVV10": -0.62, "optB88-vdW": -0.63, "BEEF-vdW": -0.46}, "work_function_of_the_clean_slab_eV": {"rev-vdW-DF2": 4.77, "r²SCAN+rVV10": 4.53, "optB88-vdW": 4.77, "BEEF-vdW": 4.65}, "thickness_Å": 4.1, "each_molecule's_bonds_to_the_face_Å": ["S–Ag 2.52, S–Ag 2.52, S–Ag 3.00"], "packings_relaxed_with_the_potential": 50, "DFT's_other_packings_above_it_eV_per_molecule": [0.0, 0.0]}, {"molecules_per_nm²": 3.97, "area_per_molecule_Å²": 25.2, "molecules_in_the_cell": 2, "k_points": "4×9", "energy_of_the_equation_per_molecule_eV": {"rev-vdW-DF2": -0.79, "r²SCAN+rVV10": -0.94, "optB88-vdW": -0.86, "BEEF-vdW": -0.42}, "energy_per_area_in_rev-vdW-DF2_eV_per_nm²": -3.2, "change_of_work_function_eV": {"rev-vdW-DF2": -0.61, "r²SCAN+rVV10": -0.53, "optB88-vdW": -0.56, "BEEF-vdW": -0.38}, "work_function_of_the_clean_slab_eV": {"rev-vdW-DF2": 4.79, "r²SCAN+rVV10": 4.55, "optB88-vdW": 4.81, "BEEF-vdW": 4.67}, "thickness_Å": 3.9, "each_molecule's_bonds_to_the_face_Å": ["S–Ag 2.51, S–Ag 2.53", "S–Ag 2.52, S–Ag 2.53"], "packings_relaxed_with_the_potential": 62, "DFT's_other_packings_above_it_eV_per_molecule": [0.0, 0.01]}], "between_the_densities": {"molecules_per_nm²_with_the_lowest_energy_per_molecule": {"rev-vdW-DF2": 4.63, "r²SCAN+rVV10": 4.63, "optB88-vdW": 4.63, "BEEF-vdW": 4.63}, "one_density_is_within_0.05_eV_of_the_lowest_in_every_method": true, "energy_of_each_added_molecule_eV": {"from 3.97 to 4.63 per nm²": {"rev-vdW-DF2": -0.9, "r²SCAN+rVV10": -1.0, "optB88-vdW": -1.0, "BEEF-vdW": -0.5}, "from 4.63 to 5.56 per nm²": {"rev-vdW-DF2": -0.3, "r²SCAN+rVV10": -0.4, "optB88-vdW": -0.3, "BEEF-vdW": 0.4}}, "note": "An added molecule's energy is a small difference between two layers, which magnifies their errors several times."}, "structure_of_one_layer": {"molecules_per_nm²": 4.63, "cell_Å": [[-4.324, 2.496, 0.0], [0.0, -4.993, 0.0], [0.0, 0.0, 30.0]], "atoms_Å": ["Ag -1.44 -0.83 1.00 held", "Ag 0.00 -1.66 3.35 held", "Ag -2.91 -0.01 5.74", "Ag -1.45 -0.86 8.00", "Ag -2.88 1.66 1.00 held", "Ag -1.44 0.83 3.35 held", "Ag 0.02 -0.00 5.75", "Ag -2.92 1.68 8.13", "Ag 0.00 -3.33 1.00 held", "Ag -2.88 -1.66 3.35 held", "Ag -1.44 -2.51 5.71", "Ag 0.03 -3.30 8.15", "S -1.46 -3.75 10.14", "C -1.64 -2.30 11.28", "C -0.41 -2.12 12.15", "H -1.85 -1.40 10.69", "H -2.54 -2.52 11.88", "H -0.25 -3.00 12.79", "H -0.54 -1.24 12.80", "H 0.49 -1.98 11.53"]}, "run_times": ["rev-vdW-DF2 relaxation of a molecule in VASP, with the learned potential PET-MAD-S choosing the steps, 3 runs (2 to 9 atoms): 160 to 535 s each on 8 vCPUs (AMD EPYC, Intel Xeon).", "single points of a molecule in VASP, in rev-vdW-DF2, optB88-vdW, BEEF-vdW, 2 runs (2 to 9 atoms): 206 to 409 s each on 8 vCPUs (AMD EPYC).", "single points of a molecule in VASP, in r²SCAN+rVV10, 2 runs (2 to 9 atoms): 183 to 461 s each on 8 vCPUs (AMD EPYC).", "search over packings with the learned potential PET-MAD-S and D3, 2 runs (36 to 44 atoms): 173 to 328 s each on 32 vCPUs (Intel Xeon).", "rev-vdW-DF2 relaxation in VASP, with the learned potential PET-MAD-S choosing the steps, 15 runs (12 to 44 atoms): 372 to 1,379 s each on 16 vCPUs (AMD EPYC, Intel Xeon).", "single points in VASP, in rev-vdW-DF2, optB88-vdW, BEEF-vdW, 6 runs (12 to 44 atoms): 1,006 to 2,411 s each on 16 vCPUs (AMD EPYC, Intel Xeon).", "single points in VASP, in r²SCAN+rVV10, 6 runs (12 to 44 atoms): 988 to 3,587 s each on 32 vCPUs (AMD EPYC).", "single points in VASP, in rev-vdW-DF2, with spin, 3 runs (20 to 44 atoms): 342 to 910 s each on 16 vCPUs (AMD EPYC, Intel Xeon).", "search over packings with the learned potential PET-MAD-S and D3 (20 atoms): 169 s on 16 vCPUs (AMD EPYC)."]}